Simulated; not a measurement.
{"material": "perovskite BaTiO₃ with 4 Nd for Ba and 4 Al for Ti in 8 formula units, with its cations in a quasi-random order, stress-free", "wanted": "its energy against competing phases", "series": ["perovskite ATiO₃ with 4 Nd for A and 4 Al for Ti in 8 formula units, with its cations in a quasi-random order, stress-free: A changes", "perovskite BaTiO₃ with 4 M for Ba and 4 Al for Ti in 8 formula units, with its cations in a quasi-random order, stress-free: M changes", "perovskite BaTiO₃ with n times 1 Nd for Ba and 1 Al for Ti, with its cations in a quasi-random order, stress-free: the share changes"], "method": "Plane-wave PAW DFT in VASP 6.6.1 (a patched build, r10), at 0 K and without spin, in a neutral periodic cell, Ba₄Nd₄Ti₄Al₄O₂₄. It has a cutoff of 600 eV, mostly the GW potentials, a correction for Pulay stress, and 8 k-points, moved a quarter of a step off Γ. The 4f shell of Nd is held in the core. Its cations' order is the one in that cell whose pair correlations are nearest to a random alloy's. The learned potential PET-MAD searched for distortions from 34 shaken starts, and PBEsol relaxed its lowest 3 minima and went on from the lowest. As the cell repeats, its added Nd and Al atoms form an endless network of sites under 4 Å apart. Each functional relaxed the atoms and the lattice itself, and went on downhill wherever a vibration at Γ was unstable, alone or with a strain, whose stiffness was taken from the learned potential. So only distortions with this cell's period were tried. Each other phase has its own search and relaxations, in a cell and on a k-mesh of its own. HSE06's energies are for the r²SCAN+rVV10 structures, as PBEsol's on a fine k-mesh plus the hybrid's change from it on a coarse one.", "definitions": "A formula unit is that of the undoped host, BaTiO₃, with its share of any added or missing atoms. Energies have no zero-point or thermal part, and no surfaces. A cell's framework is the bonds of the cations on Ti's sites, up to 1.3 times each one's mean length. The cell counts as its phase while it keeps most of the ideal framework's bonds, gains few others, and keeps roughly its shape, so it may be tilted, distorted, or rebuilt around a dopant. Coordinations are Hoppe's effective ones. Other compounds of these elements, which weren't tried, may lie lower.", "known_errors": ["These energies have no check against measurements for such oxides.", "In four cases, finer k-meshes moved these energies by up to 1.5 meV per formula unit (6% of that difference), and HSE06's by up to 4 meV (1% of that one).", "A doped cell is one arrangement, and not an average over them. So the arrangement, and the cell's shape, can decide the sign of a change, and of a trend with the share.", "The learned potential slightly favours polar forms. Of the first 135 cells that were searched again from another seed, two ended lower, by 1 and 4 meV per formula unit. "], "a_formula_unit_could_split_into": {"perovskite BaTiO₃": 0.5, "perovskite NdAlO₃": 0.5}, "its energy over the compounds into which it could split, in meV per formula unit": {"r²SCAN+rVV10": 257.5, "PBEsol": 226.1, "LDA": 221.2, "HSE06": 270.3, "methods_agree_on_the_sign": "yes"}, "each_phase_in_r²SCAN+rVV10": {"perovskite": {"space_group": "Cc", "a_b_c_A": [3.868, 3.868, 3.881], "volume_per_formula_unit_A3": 58.05, "mean_bond_A_and_coordination": {"Ba": [2.781, 11.6], "Nd": [2.64, 11.0], "Ti": [1.95, 6.0], "Al": [1.933, 6.0]}, "framework's_bonds": {"ideal": 48, "lost": 0, "new": 0}, "largest_shift_from_an_ideal_site_A": 0.28, "HSE06_gap_eV": 3.83}, "perovskite BaTiO₃": {"space_group": "R3m", "a_b_c_A": [4.005, 4.005, 4.007], "volume_per_formula_unit_A3": 64.27, "mean_bond_A_and_coordination": {"Ba": [2.829, 11.9], "Ti": [1.952, 5.1]}, "framework's_bonds": {"ideal": 24, "lost": 0, "new": 0}, "largest_shift_from_an_ideal_site_A": 0.19, "HSE06_gap_eV": 3.87}, "perovskite NdAlO₃": {"space_group": "R-3c", "a_b_c_A": [3.747, 3.747, 3.746], "volume_per_formula_unit_A3": 52.6, "mean_bond_A_and_coordination": {"Nd": [2.577, 10.2], "Al": [1.89, 6.0]}, "framework's_bonds": {"ideal": 24, "lost": 0, "new": 0}, "largest_shift_from_an_ideal_site_A": 0.25, "HSE06_gap_eV": 5.61}}, "run_times": ["a search with the learned potential PET-MAD, 3 runs (20 to 40 atoms): 71 to 189 s each on 16 vCPUs (AMD EPYC).", "PBEsol relaxation in VASP, 4 runs (40 atoms): 367 to 633 s each on 32 vCPUs (AMD EPYC).", "PBEsol forces on displaced atoms in VASP, 7 runs (40 atoms): 1,259 to 1,500 s each on 32 vCPUs (AMD EPYC, Intel Xeon).", "r²SCAN+rVV10 relaxation in VASP, 2 runs (40 atoms): 651 to 1,801 s each on 32 vCPUs (AMD EPYC).", "PBEsol permittivity and Born charges by perturbation theory in VASP, 2 runs (40 atoms): 1,185 to 1,538 s each on 32 vCPUs (AMD EPYC).", "r²SCAN+rVV10 forces on displaced atoms in VASP, 5 runs (40 atoms): 555 to 993 s each on 32 vCPUs (AMD EPYC, Intel Xeon).", "r²SCAN+rVV10 relaxation under constant forces in VASP, 3 runs (40 atoms): 1,090 to 1,479 s each on 32 vCPUs (AMD EPYC, Intel Xeon).", "r²SCAN+rVV10 levels on a fine mesh in VASP (40 atoms): 600 s on 32 vCPUs (AMD EPYC).", "PBEsol relaxation under constant forces in VASP, 2 runs (40 atoms): 301 to 351 s each on 32 vCPUs (AMD EPYC).", "PBEsol levels on a fine mesh in VASP, 2 runs (40 atoms): 336 to 467 s each on 32 vCPUs (AMD EPYC, Intel Xeon).", "LDA relaxation in VASP (40 atoms): 437 s on 32 vCPUs (AMD EPYC).", "LDA forces on displaced atoms in VASP, 3 runs (40 atoms): 148 to 1,771 s each on 32 vCPUs (AMD EPYC, Intel Xeon).", "LDA permittivity and Born charges by perturbation theory in VASP (40 atoms): 1,532 s on 32 vCPUs (AMD EPYC).", "LDA relaxation under constant forces in VASP, 2 runs (40 atoms): 317 to 362 s each on 32 vCPUs (AMD EPYC).", "LDA levels on a fine mesh in VASP (40 atoms): 512 s on 32 vCPUs (AMD EPYC).", "HSE06 single point in VASP, 3 runs (20 to 40 atoms): 289 to 906 s each on 32 vCPUs (AMD EPYC).", "dielectric-dependent hybrid single point in VASP (40 atoms): 589 s on 32 vCPUs (AMD EPYC).", "PBEsol relaxation in VASP, 6 runs (20 atoms): 75 to 265 s each on 16 vCPUs (AMD EPYC, Intel Xeon).", "PBEsol forces on displaced atoms in VASP, 4 runs (20 atoms): 328 to 845 s each on 16 vCPUs (AMD EPYC).", "r²SCAN+rVV10 relaxation in VASP, 4 runs (20 atoms): 366 to 1,280 s each on 16 vCPUs (AMD EPYC).", "PBEsol permittivity and Born charges by perturbation theory in VASP, 2 runs (20 atoms): 369 to 1,120 s each on 16 vCPUs (AMD EPYC, Intel Xeon).", "r²SCAN+rVV10 forces on displaced atoms in VASP, 8 runs (20 atoms): 351 to 859 s each on 16 vCPUs (AMD EPYC).", "LDA relaxation in VASP, 3 runs (20 atoms): 174 to 432 s each on 16 vCPUs (AMD EPYC, Intel Xeon).", "LDA forces on displaced atoms in VASP, 4 runs (20 atoms): 147 to 547 s each on 16 vCPUs (AMD EPYC, Intel Xeon).", "PBEsol levels on a fine mesh in VASP, 2 runs (20 atoms): 79 to 291 s each on 16 vCPUs (AMD EPYC)."]}